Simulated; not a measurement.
{"material": "Cm ScAl₃N₄(010) [wurtzite (11-20)] on C2/m NiPS₃(001)", "family": "junctions of semiconductors and insulators", "design": {"substrate": "NiPS3", "film": "ScAl3N4", "fit": 1}, "method": "One abrupt interface between two stoichiometric slabs in vacuum, at 0 K, with the film strained to the substrate. Indices are on the axes of each space group's standard setting. Each crystal was relaxed beforehand in r²SCAN+rVV10 in VASP. The learned potential PET-MAD ranked its faces and endings, and with D3 chose the arrangement, and but for magnetic metals and some other magnets set the film's thinning and inner displacements and each slab's far face, which DFT holds as they are. r²SCAN+rVV10 in our DFT code (PAW, 480 eV, dipole correction) relaxed up to 6 Å on each side of the interface, and the same atoms of each slab alone, for up to three pairs of endings. The values are those of the pair with the highest work of separation less the cost of its two cuts, which is the potential's less what the bare slabs gain in DFT. Band edges are those of the unstrained bulk crystals in HSE06, plus any spin–orbit shift from r²SCAN in VASP, lined up by the atoms' potentials in each slab's middle, and followed to the interface along any field there.", "check_against_measurements": {"summary": "The valence offsets were compared with published measurements on 103 pairs, whatever face was measured, and the conduction offsets on 40, many of them derived from measured gaps. They were 0.91 and 0.93 eV off (root mean square). Half of the valence offsets were within 0.38 eV, but 19 missed by over 1 eV, and the worst by 3.9 eV. Sorted afterwards, those with a face that is said to be made neutral by a partly filled plane, or with a warning of a field, did no better than predicting no change, and those with a gap of over 6 eV were about 1.2 eV off. The work and the dipole are unchecked. About a fifth of the library was added after this comparison: most of its magnets, ordered alloys and semimetals, every crystal of over 24 atoms, and those with Pr, Nd or a noble gas.", "properties": {"valence offset": {"bar": "missed, with a mean error in a change of 0.92 eV, against a bar of 0.35 and 1.76 for predicting no change", "least_change_taken_as_resolved": "0.95 eV"}, "conduction offset": {"bar": "missed, with a mean error in a change of 0.70 eV, against a bar of 0.35 and 1.42 for predicting no change", "least_change_taken_as_resolved": "0.95 eV"}}}, "known_limit": "Our DFT code often warns that a k-mesh, which is shifted off Γ, lacks the crystal's symmetry. For 107 bulk crystals with that warning, the HSE06 gaps were within 0.1 eV of VASP's. Its effect on the slabs is untested.", "warnings": ["HSE06 can miss a magnet's gap by over 1 eV. It makes those of iron(III)'s and chromium(III)'s oxides too wide, and those of manganese(II)'s compounds too narrow.", "ScAl₃N₄ is a small ordered cell, which stands for a crystal whose mixed atoms are usually disordered. Its gap and band edges may differ from a random one's by a few tenths of an eV.", "Nothing tests how far the two crystals would react in time, or whether this interface could be grown. Other faces, endings or oxygen contents can give very different values."], "substrate": {"formula": "NiPS3", "space_group": "C2/m", "lattice_lengths_A": [5.801, 10.041, 6.612], "face": "(001)", "cells_in_the_ending": 1, "outer_planes_before_relaxing": "S₆, P₂ at 0.5 Å, Ni₄ at 1.5 Å, P₂ at 2.6 Å", "on_the_relaxed_bare_face": "each element's outermost atom lies at a depth of 0.0 Å for S, 0.5 Å for P and 1.5 Å for Ni", "space_group_note": "The group is that without the spins. The cell was relaxed in a magnetic order of lower symmetry.", "hse06_gap_eV": 2.99, "r2scan_rvv10_gap_without_spin_orbit_coupling_eV": 1.57, "spin_orbit_coupling_included": false, "bare_ionisation_energy_eV": 6.81, "bare_electron_affinity_eV": 3.82}, "film": {"formula": "ScAl3N4", "space_group": "Cm", "lattice_lengths_A": [11.554, 3.202, 5.592], "face": "(010)", "cells_in_the_ending": 1, "outer_planes_before_relaxing": "ScAl₃N₄, ScAl₃N₄ at 1.6 Å", "on_the_relaxed_bare_face": "each element's outermost atom lies at a depth of 0.0 Å for Sc, 0.1 Å for N and 0.5 Å for Al", "note": "The lattice lengths are the unstrained crystal's, and the bare levels the strained film's.", "hse06_gap_eV": 5.04, "r2scan_rvv10_gap_without_spin_orbit_coupling_eV": 4.23, "spin_orbit_coupling_included": false, "bare_ionisation_energy_eV": 6.08, "bare_electron_affinity_eV": 1.04}, "fit": "1 cell of ScAl₃N₄(010) on 1 of NiPS₃(001), with [001] along [100], in 58.2 Å² and 176 atoms; the film is strained by +3.7% and −0.7% in the plane and −0.9% along its normal", "values": {"valence_offset_eV": 0.61, "conduction_offset_eV": 2.66, "work_of_separation_J_per_m2": 0.4, "shortest_distance_across_A": 2.94, "interface_dipole_eV": -0.12, "alignment": "staggered (type II), with the lower conduction edge in NiPS₃ and the higher valence edge in ScAl₃N₄"}, "standard_errors": {}, "definitions": {"valence_offset_eV": "The film's valence edge less the substrate's.", "conduction_offset_eV": "The film's conduction edge less the substrate's.", "work_of_separation_J_per_m2": "The energy to part the interface into two relaxed slabs, with the film still strained.", "shortest_distance_across_A": "The shortest distance between an atom of the substrate and one of the film.", "interface_dipole_eV": "How far joining raises the film's levels against the substrate's, from where a common vacuum level puts them."}, "search": ["the learned potential PET-MAD, with D3's dispersion, relaxed 32 placings, and has a work of separation of 0.47 J/m² for this one", "NiPS₃ ends, before relaxing and in one cell of its face, in S₆, P₂ at 0.5 Å, Ni₄ at 1.5 Å, P₂ at 2.6 Å", "ScAl₃N₄ ends, before relaxing and in one cell of its face, in ScAl₃N₄, ScAl₃N₄ at 1.6 Å", "ScAl₃N₄'s indices are on its ordered cell's axes, and its (010) is the (11-20) face of its parent wurtzite", "the potential has no spin, and was given Mg in place of Ni", "in the search, magnetic NiPS₃ kept its bulk's structure throughout"], "other_endings": [], "bonding": "shortest distance across 2.94 Å (Sc–S, the film's atom first); contacts within 1.17 times their covalent radii and 0.7 Å of both atoms' shortest: Sc–S 1.7 per nm² at 2.94 Å", "magnetism": ["bulk NiPS₃ is antiferromagnetic, with 1.4 µB on Ni, which came lowest from 10 collinear starts in VASP's r²SCAN before it was relaxed, though another nearly ties with it; longer and non-collinear orders weren't tried, and the real crystal's may differ", "in our DFT code's spheres, which differ from VASP's, its magnetic atoms nearest the interface have 1.4 µB on Ni, against 1.4 µB on Ni at the bare face; inside the slab they have 1.4 µB on Ni", "NiPS₃'s cells are counted as magnetic ones, and its slab's moments needn't cancel", "with spins started as in the bulk, the joined cell has 0.0 µB, and its parts 0.0"], "moments_of_the_structures_atoms_bohr_magnetons": [-0.0, -0.0, 0.07, -0.07, -0.07, 0.07, -0.0, 0.0, 1.39, -1.39, -1.39, 1.39, 0.0, -0.0, -0.07, 0.07, 0.07, -0.07, 0.0, 0.0, 0.0, -0.0, 0.07, -0.07, -0.07, 0.07, -0.0, -0.0, 1.39, -1.39, -1.39, 1.39, 0.0, 0.0, -0.07, 0.07, 0.07, -0.07, 0.0, -0.0, 0.0, 0.0, 0.07, -0.07, -0.07, 0.07, -0.0, 0.0, 1.39, -1.39, -1.39, 1.39, -0.0, -0.0, -0.07, 0.07, 0.07, -0.07, 0.0, 0.0, -0.0, -0.0, 0.07, -0.07, -0.07, 0.07, -0.0, 0.0, 1.36, -1.38, -1.39, 1.37, -0.0, 0.0, -0.07, 0.07, 0.07, -0.07, 0.0, 0.0, -0.0, 0.0, 0.0, 0.0, -0.0, -0.0, -0.0, -0.0, -0.0, 0.0, 0.0, -0.0, -0.0, 0.0, 0.0, -0.0, -0.0, 0.0, 0.0, 0.0, -0.0, -0.0, -0.0, -0.0, 0.0, 0.0, -0.0, 0.0, 0.0, -0.0, -0.0, 0.0, 0.0, 0.0, 0.0, 0.0, -0.0, -0.0, -0.0, -0.0, -0.0, -0.0, 0.0, -0.0, 0.0, -0.0, -0.0, 0.0, 0.0, 0.0, 0.0, 0.0, -0.0, -0.0, 0.0, -0.0, 0.0, -0.0, 0.0, -0.0, 0.0, -0.0, -0.0, 0.0, 0.0, 0.0, 0.0, -0.0, 0.0, -0.0, 0.0, 0.0, -0.0, -0.0, 0.0, -0.0, 0.0, -0.0, 0.0, 0.0, 0.0, -0.0, 0.0, -0.0, 0.0, -0.0, 0.0, -0.0, -0.0, -0.0, 0.0, -0.0, 0.01, 0.0, 0.01, 0.01], "structure": {"cell_A": [[5.801, 0.0, 0.0], [0.0, 10.041, 0.0], [0.0, 0.0, 56.0]], "symbols": "S S S S S S P P Ni Ni Ni Ni P P S S S S S S S S S S S S P P Ni Ni Ni Ni P P S S S S S S S S S S S S P P Ni Ni Ni Ni P P S S S S S S S S S S S S P P Ni Ni Ni Ni P P S S S S S S Sc Al Al Al N N N N Sc Al Al Al N N N N Sc Al Al Al N N N N Sc Al Al Al N N N N Sc Al Al Al N N N N Sc Al Al Al N N N N Sc Al Al Al N N N N Sc Al Al Al N N N N Sc Al Al Al N N N N Sc Al Al Al N N N N Sc Al Al Al N N N N Sc Al Al Al N N N N", "substrate_atoms": 80, "positions_from_the_learned_potential_A": [[2.44, 7.53, 6.69], [5.34, 2.51, 6.69], [5.41, 9.25, 6.7], [5.41, 5.81, 6.7], [2.51, 4.23, 6.7], [2.51, 0.79, 6.7], [4.42, 7.53, 7.14], [1.52, 2.51, 7.14], [4.41, 0.84, 8.22], [4.41, 4.18, 8.22], [1.51, 5.86, 8.22], [1.51, 9.2, 8.22], [4.41, 7.53, 9.3], [1.5, 2.51, 9.3], [3.42, 5.81, 9.74], [3.42, 9.25, 9.74], [0.52, 0.79, 9.74], [0.52, 4.23, 9.74], [0.59, 7.53, 9.75], [3.49, 2.51, 9.75], [4.35, 7.53, 13.02], [1.45, 2.51, 13.02], [1.52, 9.25, 13.03], [1.52, 5.81, 13.03], [4.42, 4.23, 13.03], [4.42, 0.79, 13.03], [0.53, 7.53, 13.47], [3.43, 2.51, 13.47], [0.52, 0.84, 14.55], [0.52, 4.18, 14.55], [3.43, 5.86, 14.55], [3.43, 9.2, 14.55], [0.52, 7.53, 15.63], [3.42, 2.51, 15.63], [5.33, 5.81, 16.07], [5.33, 9.25, 16.07], [2.43, 0.79, 16.07], [2.43, 4.23, 16.07], [2.5, 7.53, 16.08], [5.4, 2.51, 16.08], [0.46, 7.53, 19.35], [3.36, 2.51, 19.35], [3.43, 9.25, 19.36], [3.43, 5.81, 19.36], [0.53, 4.23, 19.36], [0.53, 0.79, 19.36], [2.44, 7.53, 19.8], [5.35, 2.51, 19.8], [2.44, 0.84, 20.88], [2.44, 4.18, 20.88], [5.34, 5.86, 20.88], [5.34, 9.2, 20.88], [2.43, 7.53, 21.96], [5.33, 2.51, 21.96], [1.44, 5.81, 22.4], [1.44, 9.25, 22.4], [4.34, 0.79, 22.4], [4.34, 4.23, 22.4], [4.41, 7.53, 22.41], [1.51, 2.51, 22.41], [2.38, 7.53, 25.68], [5.28, 2.51, 25.68], [5.35, 9.25, 25.69], [5.35, 5.81, 25.69], [2.45, 4.23, 25.69], [2.45, 0.79, 25.69], [4.36, 7.53, 26.13], [1.46, 2.51, 26.13], [4.35, 0.84, 27.21], [4.35, 4.18, 27.21], [1.45, 5.86, 27.21], [1.45, 9.2, 27.21], [4.34, 7.53, 28.29], [1.44, 2.51, 28.29], [3.35, 5.81, 28.73], [3.35, 9.25, 28.73], [0.45, 0.79, 28.73], [0.45, 4.23, 28.73], [0.53, 7.53, 28.74], [3.43, 2.51, 28.74], [1.41, 5.08, 49.31], [3.2, 7.33, 48.73], [1.7, 9.87, 48.85], [3.1, 2.41, 48.83], [3.34, 5.56, 49.0], [1.55, 8.06, 48.95], [3.24, 0.66, 49.22], [1.47, 3.14, 48.95], [4.39, 0.06, 47.67], [0.5, 2.46, 47.53], [4.35, 4.94, 47.56], [0.44, 7.48, 47.53], [0.62, 0.54, 47.53], [4.37, 2.97, 47.52], [0.32, 5.61, 47.65], [4.38, 8.0, 47.48], [1.46, 5.03, 46.01], [3.43, 7.42, 45.89], [1.51, 9.97, 45.93], [3.36, 2.46, 45.91], [3.51, 5.51, 45.93], [1.5, 7.98, 45.93], [3.28, 0.57, 46.0], [1.47, 2.95, 45.91], [4.38, 10.04, 44.36], [0.54, 2.39, 44.36], [4.41, 4.94, 44.36], [0.49, 7.48, 44.36], [0.62, 0.48, 44.36], [4.42, 2.96, 44.36], [0.36, 5.6, 44.37], [4.39, 7.95, 44.36], [1.48, 5.02, 42.78], [3.44, 7.41, 42.78], [1.51, 9.96, 42.78], [3.39, 2.46, 42.78], [3.53, 5.5, 42.78], [1.52, 7.98, 42.78], [3.26, 0.58, 42.78], [1.49, 2.93, 42.78], [4.38, 10.04, 41.19], [0.54, 2.39, 41.19], [4.41, 4.94, 41.19], [0.49, 7.48, 41.19], [0.62, 0.48, 41.19], [4.42, 2.96, 41.19], [0.36, 5.6, 41.19], [4.39, 7.95, 41.19], [1.48, 5.02, 39.6], [3.44, 7.41, 39.6], [1.51, 9.96, 39.6], [3.39, 2.46, 39.6], [3.53, 5.5, 39.6], [1.52, 7.98, 39.6], [3.26, 0.58, 39.6], [1.49, 2.93, 39.6], [4.38, 10.04, 38.02], [0.54, 2.39, 38.02], [4.41, 4.94, 38.02], [0.49, 7.48, 38.02], [0.62, 0.48, 38.02], [4.42, 2.96, 38.02], [0.36, 5.6, 38.02], [4.39, 7.95, 38.02], [1.48, 5.04, 36.4], [3.43, 7.43, 36.45], [1.52, 9.95, 36.44], [3.38, 2.45, 36.45], [3.51, 5.51, 36.44], [1.5, 7.97, 36.44], [3.28, 0.56, 36.39], [1.49, 2.95, 36.47], [4.37, 0.03, 34.72], [0.52, 2.41, 34.93], [4.39, 4.95, 34.87], [0.44, 7.49, 34.89], [0.61, 0.5, 34.91], [4.39, 2.96, 34.88], [0.35, 5.61, 34.79], [4.35, 7.99, 34.89], [1.46, 5.08, 33.13], [3.38, 7.49, 33.29], [1.43, 9.98, 33.26], [3.32, 2.47, 33.26], [3.48, 5.58, 33.29], [1.46, 8.01, 33.29], [3.17, 0.61, 33.11], [1.46, 2.99, 33.34], [4.25, 0.02, 31.42], [0.24, 2.32, 32.12], [4.56, 4.9, 31.94], [0.21, 7.46, 31.96], [0.32, 0.54, 31.92], [4.43, 3.1, 31.89], [0.32, 5.71, 31.6], [4.35, 8.14, 31.87]], "relaxed_positions_A": [[2.44, 7.53, 6.69], [5.34, 2.51, 6.69], [5.41, 9.25, 6.7], [5.41, 5.81, 6.7], [2.51, 4.23, 6.7], [2.51, 0.79, 6.7], [4.42, 7.53, 7.14], [1.52, 2.51, 7.14], [4.41, 0.84, 8.22], [4.41, 4.18, 8.22], [1.51, 5.86, 8.22], [1.51, 9.2, 8.22], [4.41, 7.53, 9.3], [1.5, 2.51, 9.3], [3.42, 5.81, 9.74], [3.42, 9.25, 9.74], [0.52, 0.79, 9.74], [0.52, 4.23, 9.74], [0.59, 7.53, 9.75], [3.49, 2.51, 9.75], [4.35, 7.53, 13.02], [1.45, 2.51, 13.02], [1.52, 9.25, 13.03], [1.52, 5.81, 13.03], [4.42, 4.23, 13.03], [4.42, 0.79, 13.03], [0.53, 7.53, 13.47], [3.43, 2.51, 13.47], [0.52, 0.84, 14.55], [0.52, 4.18, 14.55], [3.43, 5.86, 14.55], [3.43, 9.2, 14.55], [0.52, 7.53, 15.63], [3.42, 2.51, 15.63], [5.33, 5.81, 16.07], [5.33, 9.25, 16.07], [2.43, 0.79, 16.07], [2.43, 4.23, 16.07], [2.5, 7.53, 16.08], [5.4, 2.51, 16.08], [0.46, 7.53, 19.35], [3.36, 2.51, 19.35], [3.43, 9.25, 19.36], [3.43, 5.81, 19.36], [0.53, 4.23, 19.36], [0.53, 0.79, 19.36], [2.44, 7.53, 19.8], [5.35, 2.51, 19.8], [2.44, 0.84, 20.88], [2.44, 4.18, 20.88], [5.34, 5.86, 20.88], [5.34, 9.2, 20.88], [2.43, 7.53, 21.96], [5.33, 2.51, 21.96], [1.44, 5.81, 22.4], [1.44, 9.25, 22.4], [4.34, 0.79, 22.4], [4.34, 4.23, 22.4], [4.41, 7.53, 22.41], [1.51, 2.51, 22.41], [2.38, 7.51, 25.75], [5.26, 2.54, 25.64], [5.34, 9.23, 25.7], [5.36, 5.81, 25.76], [2.45, 4.25, 25.7], [2.43, 0.79, 25.64], [4.36, 7.52, 26.22], [1.45, 2.52, 26.08], [4.33, 0.86, 27.14], [4.35, 4.17, 27.24], [1.46, 5.85, 27.28], [1.44, 9.21, 27.19], [4.37, 7.53, 28.41], [1.43, 2.51, 28.24], [3.37, 5.8, 28.83], [3.36, 9.29, 28.74], [0.43, 0.79, 28.65], [0.46, 4.2, 28.76], [0.57, 7.57, 28.79], [3.41, 2.48, 28.73], [1.41, 5.08, 49.31], [3.2, 7.33, 48.73], [1.7, 9.87, 48.85], [3.11, 2.41, 48.83], [3.34, 5.56, 49.0], [1.55, 8.06, 48.95], [3.24, 0.66, 49.22], [1.47, 3.14, 48.95], [4.39, 0.06, 47.67], [0.5, 2.46, 47.53], [4.36, 4.94, 47.56], [0.44, 7.48, 47.53], [0.62, 0.54, 47.53], [4.38, 2.97, 47.52], [0.32, 5.61, 47.64], [4.38, 8.0, 47.48], [1.46, 5.03, 46.01], [3.43, 7.42, 45.89], [1.52, 9.97, 45.93], [3.36, 2.46, 45.9], [3.51, 5.51, 45.93], [1.5, 7.98, 45.93], [3.28, 0.57, 46.0], [1.47, 2.95, 45.91], [4.39, 10.04, 44.36], [0.54, 2.39, 44.36], [4.42, 4.94, 44.36], [0.49, 7.48, 44.36], [0.63, 0.48, 44.36], [4.42, 2.96, 44.36], [0.36, 5.6, 44.36], [4.39, 7.95, 44.36], [1.49, 5.02, 42.78], [3.44, 7.41, 42.78], [1.51, 9.96, 42.78], [3.39, 2.46, 42.78], [3.53, 5.5, 42.78], [1.52, 7.98, 42.78], [3.27, 0.58, 42.78], [1.49, 2.93, 42.78], [4.39, 10.04, 41.19], [0.54, 2.39, 41.19], [4.42, 4.94, 41.19], [0.49, 7.48, 41.19], [0.63, 0.48, 41.19], [4.42, 2.96, 41.19], [0.36, 5.6, 41.19], [4.39, 7.95, 41.19], [1.49, 5.02, 39.6], [3.44, 7.41, 39.6], [1.51, 9.96, 39.6], [3.39, 2.46, 39.6], [3.53, 5.5, 39.6], [1.52, 7.98, 39.6], [3.27, 0.58, 39.6], [1.49, 2.93, 39.6], [4.39, 10.04, 38.02], [0.54, 2.39, 38.01], [4.42, 4.94, 38.01], [0.49, 7.48, 38.01], [0.63, 0.48, 38.01], [4.42, 2.96, 38.01], [0.36, 5.6, 38.02], [4.39, 7.95, 38.01], [1.48, 5.05, 36.4], [3.44, 7.43, 36.44], [1.52, 9.95, 36.44], [3.38, 2.45, 36.45], [3.52, 5.52, 36.44], [1.51, 7.97, 36.43], [3.28, 0.56, 36.39], [1.5, 2.96, 36.46], [4.37, 0.04, 34.72], [0.53, 2.41, 34.94], [4.39, 4.94, 34.87], [0.43, 7.49, 34.88], [0.61, 0.5, 34.9], [4.39, 2.95, 34.87], [0.35, 5.6, 34.78], [4.36, 8.0, 34.87], [1.47, 5.09, 33.12], [3.38, 7.49, 33.28], [1.43, 9.97, 33.26], [3.31, 2.47, 33.26], [3.49, 5.58, 33.29], [1.46, 8.01, 33.28], [3.17, 0.6, 33.11], [1.45, 3.0, 33.33], [4.24, 0.03, 31.43], [0.23, 2.31, 32.12], [4.55, 4.89, 31.93], [0.21, 7.46, 31.95], [0.33, 0.54, 31.9], [4.42, 3.09, 31.87], [0.31, 5.7, 31.56], [4.34, 8.14, 31.83]], "largest_force_eV_per_A": 0.053}, "run_times": ["structure search with the learned potential PET-MAD and D3 (176 atoms): 449 s on 16 vCPUs (AMD EPYC).", "r²SCAN+rVV10 potentials and edges of a bulk crystal in our DFT code, 2 runs (8 to 20 atoms): 4 to 22 s each on 16 vCPUs (AMD EPYC).", "HSE06 band edges of a bulk crystal in our DFT code, 2 runs (8 to 20 atoms): 8 to 23 s each on 16 vCPUs (AMD EPYC).", "r²SCAN+rVV10 relaxation of a slab in our DFT code, 3 runs (80 to 176 atoms): 51 to 1,138 s each on 16 vCPUs (AMD EPYC).", "r²SCAN+rVV10 single point of a slab in our DFT code, 3 runs (80 to 176 atoms): 23 to 271 s each on 16 vCPUs (AMD EPYC)."]}